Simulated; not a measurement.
{"series": "Clusters of 2 atoms on bare GaN(10-10)", "what_changes": "the metal", "about": "These values are gathered from the members' own records, and the series may have further members that aren't given here. A pair of members is compared in the methods that have both. The methods disagree on it if two put it in opposite orders, each by more than any stated margin, and it's otherwise too close to tell if one is within that margin. Signs are counted likewise. A percentage is null where the mean size is within the margin. Agreement between methods doesn't show that they're right.", "quantities": [{"quantity": "binding per atom, against lone adatoms, in eV", "methods_and_checks": ["Slab DFT in our DFT code, on the lowest flat and heaped clusters that a search with learned potentials and DFT found. Each semilocal method relaxed those, and any hybrid's or VASP's values are single points. A positive binding is a gain. One that breaks or much stretches a bond of the slab counts as reacted, and is used only where no other was found, or where most clusters react. A cluster is heaped if an atom sits on top of others, or stands over 1.2 Å above one and clearly further from the slab, so an upright one counts. Any other is called flat, and can be tilted, puckered or even three-dimensional. Either may be a saddle. This method missed our own marks against measurements. In r²SCAN+rVV10, dimers' binding on metals had a median error of 47% (0.09 eV; always guessing the measured median gives 34%), too strong in 6 of 14, with the right sign in 10 of 11 changes over 0.1 eV. Lone atoms' binding, nearly all on metals, had a median error of 26% (0.53 eV; always guessing the measured median gives 15%), too strong in 21 of 26, with the right sign in 48 of 62 changes over 0.1 eV. Whether the flat cluster of six is the lower gave the observed wetting in 50 of 59 pairs, and wrongly said 'wets' in 9 and 'does not wet' in 0, while guessing that metals alone are wetted gets 50. No nitride, silica or passivated face was among these. The search can miss a form's lowest cluster, and the slab, its mesh or a sheet's cell can be too small. A search of twice the effort from another seed, on 25 random pairs whose surface mostly stays intact, ended over 0.1 eV lower for 8 of 129 structures and as much higher for 1 (by at most 1.2 eV, or 11% of that one's binding against free atoms). It found 6 forms that the first hadn't, and missed 3. With a denser mesh (and a metal one layer thicker) or a wider sheet, the binding per atom of 12 clusters of four against free atoms moved by at most 0.09 eV (2%). Heaped less flat moved by at most 0.11 eV (10% of its mean size), but for one case whose new search missed the lowest heap, by 2.0 eV."], "members": [{"member": "Ag", "r²SCAN+rVV10": 0.51, "PBEsol": 0.59, "rev-vdW-DF2": 0.51, "HSE06+D3(BJ)": 0.53}, {"member": "Al", "note": "Its own record lists doubts.", "r²SCAN+rVV10": 0.31, "PBEsol": 0.4, "rev-vdW-DF2": 0.3, "HSE06+D3(BJ)": 0.33}, {"member": "Au", "r²SCAN+rVV10": 0.6, "PBEsol": 0.71, "rev-vdW-DF2": 0.62, "HSE06+D3(BJ)": 0.64}, {"member": "Bi", "r²SCAN+rVV10": 0.66, "PBEsol": 0.8, "rev-vdW-DF2": 0.73, "HSE06+D3(BJ)": 0.72}, {"member": "Co", "note": "In PBEsol and rev-vdW-DF2 its lone adatom is another, from a wider search. Its own record lists doubts.", "r²SCAN+rVV10": 0.44, "PBEsol": 0.7, "rev-vdW-DF2": 0.73, "HSE06+D3(BJ)": 0.03}, {"member": "Cu", "note": "Its flat form's atoms differ in height by 1.0 Å, so that form isn't a level layer.", "r²SCAN+rVV10": 0.34, "PBEsol": 0.43, "rev-vdW-DF2": 0.39, "HSE06+D3(BJ)": 0.42}, {"member": "Fe", "note": "Its own record lists doubts.", "r²SCAN+rVV10": 0.3, "PBEsol": 0.86, "rev-vdW-DF2": 0.71, "HSE06+D3(BJ)": -0.15}, {"member": "In", "note": "Its own record lists doubts.", "r²SCAN+rVV10": 0.08, "PBEsol": 0.2, "rev-vdW-DF2": 0.07, "HSE06+D3(BJ)": 0.07}, {"member": "Ir", "r²SCAN+rVV10": 1.02, "PBEsol": 1.18, "rev-vdW-DF2": 1.09, "HSE06+D3(BJ)": 0.93}, {"member": "Mg", "note": "Its own record lists doubts.", "r²SCAN+rVV10": 0.01, "PBEsol": 0.0, "rev-vdW-DF2": -0.11, "HSE06+D3(BJ)": -0.04}, {"member": "Mn", "note": "Its own record lists doubts.", "r²SCAN+rVV10": 0.08, "PBEsol": 0.28, "rev-vdW-DF2": 0.19, "HSE06+D3(BJ)": -0.01}, {"member": "Mo", "note": "Its own record lists doubts.", "r²SCAN+rVV10": 0.96, "PBEsol": 1.21, "rev-vdW-DF2": 1.12, "HSE06+D3(BJ)": 0.94}, {"member": "Nb", "note": "A reacted structure lies 0.7 eV lower in r²SCAN+rVV10. Its own record lists doubts.", "r²SCAN+rVV10": -0.01, "PBEsol": 0.1, "rev-vdW-DF2": -0.01, "HSE06+D3(BJ)": 0.09}, {"member": "Ni", "note": "Its own record lists doubts.", "r²SCAN+rVV10": 0.68, "PBEsol": 0.55, "rev-vdW-DF2": 0.47, "HSE06+D3(BJ)": 0.46}, {"member": "Pd", "note": "Its own record lists doubts.", "r²SCAN+rVV10": 0.19, "PBEsol": 0.21, "rev-vdW-DF2": 0.17, "HSE06+D3(BJ)": 0.11}, {"member": "Pt", "note": "Its own record lists doubts.", "r²SCAN+rVV10": 0.32, "PBEsol": 0.3, "rev-vdW-DF2": 0.22, "HSE06+D3(BJ)": 0.22}, {"member": "Re", "note": "Its own record lists doubts.", "r²SCAN+rVV10": 1.23, "PBEsol": 1.12, "rev-vdW-DF2": 1.09, "HSE06+D3(BJ)": 1.26}, {"member": "Rh", "r²SCAN+rVV10": 0.69, "PBEsol": 0.76, "rev-vdW-DF2": 0.81, "HSE06+D3(BJ)": 0.57}, {"member": "Ru", "note": "Its own record lists doubts.", "r²SCAN+rVV10": 1.1, "PBEsol": 1.2, "rev-vdW-DF2": 1.25, "HSE06+D3(BJ)": 0.91}, {"member": "Sb", "r²SCAN+rVV10": 0.73, "PBEsol": 0.86, "rev-vdW-DF2": 0.78, "HSE06+D3(BJ)": 0.79}, {"member": "Sn", "note": "Its own record lists doubts.", "r²SCAN+rVV10": 0.34, "PBEsol": 0.4, "rev-vdW-DF2": 0.27, "HSE06+D3(BJ)": 0.29}, {"member": "Ta", "note": "A reacted structure lies 0.6 eV lower in r²SCAN+rVV10. Its own record lists doubts.", "r²SCAN+rVV10": -0.27, "PBEsol": -0.22, "rev-vdW-DF2": -0.38, "HSE06+D3(BJ)": -0.25}, {"member": "Ti", "note": "A reacted structure lies 0.8 eV lower in r²SCAN+rVV10. Its own record lists doubts.", "r²SCAN+rVV10": 0.16, "HSE06+D3(BJ)": 0.28}, {"member": "W", "note": "Its own record lists doubts.", "r²SCAN+rVV10": 0.76, "PBEsol": 0.75, "rev-vdW-DF2": 0.62, "HSE06+D3(BJ)": 0.8}, {"member": "Zn", "r²SCAN+rVV10": -0.02, "PBEsol": 0.01, "rev-vdW-DF2": -0.03, "HSE06+D3(BJ)": -0.05}], "agreement": {"margin": 0.04, "all methods": {"on_each_member's_sign": {"agree": 19, "disagree": 1, "too_close_to_tell": 5}, "on_each_pair's_order": {"agree": 227, "disagree": 42, "too_close_to_tell": 31}}, "HSE06+D3(BJ) against r²SCAN+rVV10": {"on_each_member's_sign": {"agree": 19, "disagree": 1, "too_close_to_tell": 5}, "on_each_pair's_order": {"agree": 248, "disagree": 19, "too_close_to_tell": 33}, "mean_difference": -0.0528, "mean_absolute_difference_as_percent_of_the_mean_size": 21.2, "mean_absolute_difference_in_changes_between_members_as_percent_of_their_mean_size": 33.0}, "PBEsol against r²SCAN+rVV10": {"on_each_member's_sign": {"agree": 21, "disagree": 0, "too_close_to_tell": 3}, "on_each_pair's_order": {"agree": 232, "disagree": 15, "too_close_to_tell": 29}, "mean_difference": 0.0979, "mean_absolute_difference_as_percent_of_the_mean_size": 25.0, "mean_absolute_difference_in_changes_between_members_as_percent_of_their_mean_size": 30.8}, "rev-vdW-DF2 against r²SCAN+rVV10": {"on_each_member's_sign": {"agree": 21, "disagree": 0, "too_close_to_tell": 3}, "on_each_pair's_order": {"agree": 235, "disagree": 12, "too_close_to_tell": 29}, "mean_difference": 0.0233, "mean_absolute_difference_as_percent_of_the_mean_size": 20.9, "mean_absolute_difference_in_changes_between_members_as_percent_of_their_mean_size": 34.1}}}, {"quantity": "energy per atom over the bulk metal, in eV", "methods_and_checks": ["Slab DFT in our DFT code, on the lowest flat and heaped clusters that a search with learned potentials and DFT found. Each semilocal method relaxed those, and any hybrid's or VASP's values are single points. A positive binding is a gain. One that breaks or much stretches a bond of the slab counts as reacted, and is used only where no other was found, or where most clusters react. A cluster is heaped if an atom sits on top of others, or stands over 1.2 Å above one and clearly further from the slab, so an upright one counts. Any other is called flat, and can be tilted, puckered or even three-dimensional. Either may be a saddle. This method missed our own marks against measurements. In r²SCAN+rVV10, dimers' binding on metals had a median error of 47% (0.09 eV; always guessing the measured median gives 34%), too strong in 6 of 14, with the right sign in 10 of 11 changes over 0.1 eV. Lone atoms' binding, nearly all on metals, had a median error of 26% (0.53 eV; always guessing the measured median gives 15%), too strong in 21 of 26, with the right sign in 48 of 62 changes over 0.1 eV. Whether the flat cluster of six is the lower gave the observed wetting in 50 of 59 pairs, and wrongly said 'wets' in 9 and 'does not wet' in 0, while guessing that metals alone are wetted gets 50. No nitride, silica or passivated face was among these. The search can miss a form's lowest cluster, and the slab, its mesh or a sheet's cell can be too small. A search of twice the effort from another seed, on 25 random pairs whose surface mostly stays intact, ended over 0.1 eV lower for 8 of 129 structures and as much higher for 1 (by at most 1.2 eV, or 11% of that one's binding against free atoms). It found 6 forms that the first hadn't, and missed 3. With a denser mesh (and a metal one layer thicker) or a wider sheet, the binding per atom of 12 clusters of four against free atoms moved by at most 0.09 eV (2%). Heaped less flat moved by at most 0.11 eV (10% of its mean size), but for one case whose new search missed the lowest heap, by 2.0 eV."], "members": [{"member": "Ag", "r²SCAN+rVV10": 0.96, "PBEsol": 0.95, "rev-vdW-DF2": 0.8}, {"member": "Al", "note": "Its own record lists doubts.", "r²SCAN+rVV10": 0.34, "PBEsol": 0.45, "rev-vdW-DF2": 0.15}, {"member": "Au", "r²SCAN+rVV10": 0.92, "PBEsol": 0.91, "rev-vdW-DF2": 0.75}, {"member": "Co", "note": "In PBEsol and rev-vdW-DF2 its lone adatom is another, from a wider search. Its own record lists doubts.", "r²SCAN+rVV10": 1.65, "PBEsol": 1.95, "rev-vdW-DF2": 1.68}, {"member": "Cu", "note": "Its flat form's atoms differ in height by 1.0 Å, so that form isn't a level layer.", "r²SCAN+rVV10": 1.26, "PBEsol": 1.26, "rev-vdW-DF2": 1.01}, {"member": "Fe", "note": "Its own record lists doubts.", "r²SCAN+rVV10": 1.72, "PBEsol": 1.95, "rev-vdW-DF2": 1.68}, {"member": "Ir", "r²SCAN+rVV10": 2.78, "PBEsol": 2.99, "rev-vdW-DF2": 2.66}, {"member": "Mg", "note": "Its own record lists doubts.", "r²SCAN+rVV10": -0.04, "PBEsol": 0.06, "rev-vdW-DF2": -0.14}, {"member": "Mo", "note": "Its own record lists doubts.", "r²SCAN+rVV10": 2.42, "PBEsol": 2.57, "rev-vdW-DF2": 2.3}, {"member": "Nb", "note": "A reacted structure lies 0.7 eV lower in r²SCAN+rVV10. Its own record lists doubts.", "r²SCAN+rVV10": 2.01, "PBEsol": 2.16, "rev-vdW-DF2": 1.89}, {"member": "Ni", "note": "Its own record lists doubts.", "r²SCAN+rVV10": 1.39, "PBEsol": 1.64, "rev-vdW-DF2": 1.38}, {"member": "Pd", "note": "Its own record lists doubts.", "r²SCAN+rVV10": 1.3, "PBEsol": 1.35, "rev-vdW-DF2": 1.14}, {"member": "Pt", "note": "Its own record lists doubts.", "r²SCAN+rVV10": 1.71, "PBEsol": 1.88, "rev-vdW-DF2": 1.65}, {"member": "Re", "note": "Its own record lists doubts.", "r²SCAN+rVV10": 3.47, "PBEsol": 3.67, "rev-vdW-DF2": 3.31}, {"member": "Rh", "r²SCAN+rVV10": 1.95, "PBEsol": 2.15, "rev-vdW-DF2": 1.88}, {"member": "Ru", "note": "Its own record lists doubts.", "r²SCAN+rVV10": 2.59, "PBEsol": 2.9, "rev-vdW-DF2": 2.6}, {"member": "Ta", "note": "A reacted structure lies 0.6 eV lower in r²SCAN+rVV10. Its own record lists doubts.", "r²SCAN+rVV10": 2.46, "PBEsol": 2.62, "rev-vdW-DF2": 2.35}, {"member": "Ti", "note": "A reacted structure lies 0.8 eV lower in r²SCAN+rVV10. Its own record lists doubts.", "r²SCAN+rVV10": 0.32}, {"member": "W", "note": "Its own record lists doubts.", "r²SCAN+rVV10": 3.4, "PBEsol": 3.47, "rev-vdW-DF2": 3.15}, {"member": "Zn", "r²SCAN+rVV10": 0.51, "PBEsol": 0.55, "rev-vdW-DF2": 0.29}], "agreement": {"margin": 0.04, "all methods": {"on_each_member's_sign": {"agree": 18, "disagree": 1}, "on_each_pair's_order": {"agree": 164, "disagree": 1, "too_close_to_tell": 6}}, "PBEsol against r²SCAN+rVV10": {"on_each_member's_sign": {"agree": 18, "disagree": 0, "too_close_to_tell": 1}, "on_each_pair's_order": {"agree": 164, "disagree": 1, "too_close_to_tell": 6}, "mean_difference": 0.141, "mean_absolute_difference_as_percent_of_the_mean_size": 8.3, "mean_absolute_difference_in_changes_between_members_as_percent_of_their_mean_size": 10.3}, "rev-vdW-DF2 against r²SCAN+rVV10": {"on_each_member's_sign": {"agree": 18, "disagree": 0, "too_close_to_tell": 1}, "on_each_pair's_order": {"agree": 164, "disagree": 0, "too_close_to_tell": 7}, "mean_difference": -0.119, "mean_absolute_difference_as_percent_of_the_mean_size": 7.1, "mean_absolute_difference_in_changes_between_members_as_percent_of_their_mean_size": 8.4}}}, {"quantity": "heaped less flat, for the whole cluster (positive if flat is lower), in eV", "methods_and_checks": ["Slab DFT in our DFT code, on the lowest flat and heaped clusters that a search with learned potentials and DFT found. Each semilocal method relaxed those, and any hybrid's or VASP's values are single points. A positive binding is a gain. One that breaks or much stretches a bond of the slab counts as reacted, and is used only where no other was found, or where most clusters react. A cluster is heaped if an atom sits on top of others, or stands over 1.2 Å above one and clearly further from the slab, so an upright one counts. Any other is called flat, and can be tilted, puckered or even three-dimensional. Either may be a saddle. This method missed our own marks against measurements. In r²SCAN+rVV10, dimers' binding on metals had a median error of 47% (0.09 eV; always guessing the measured median gives 34%), too strong in 6 of 14, with the right sign in 10 of 11 changes over 0.1 eV. Lone atoms' binding, nearly all on metals, had a median error of 26% (0.53 eV; always guessing the measured median gives 15%), too strong in 21 of 26, with the right sign in 48 of 62 changes over 0.1 eV. Whether the flat cluster of six is the lower gave the observed wetting in 50 of 59 pairs, and wrongly said 'wets' in 9 and 'does not wet' in 0, while guessing that metals alone are wetted gets 50. No nitride, silica or passivated face was among these. The search can miss a form's lowest cluster, and the slab, its mesh or a sheet's cell can be too small. A search of twice the effort from another seed, on 25 random pairs whose surface mostly stays intact, ended over 0.1 eV lower for 8 of 129 structures and as much higher for 1 (by at most 1.2 eV, or 11% of that one's binding against free atoms). It found 6 forms that the first hadn't, and missed 3. With a denser mesh (and a metal one layer thicker) or a wider sheet, the binding per atom of 12 clusters of four against free atoms moved by at most 0.09 eV (2%). Heaped less flat moved by at most 0.11 eV (10% of its mean size), but for one case whose new search missed the lowest heap, by 2.0 eV."], "members": [{"member": "Au", "r²SCAN+rVV10": 0.84, "PBEsol": 0.75, "rev-vdW-DF2": 0.71, "HSE06+D3(BJ)": 0.72}, {"member": "Bi", "r²SCAN+rVV10": 2.65, "rev-vdW-DF2": 2.47, "HSE06+D3(BJ)": 2.93}, {"member": "Ir", "r²SCAN+rVV10": 1.99, "PBEsol": 1.95, "rev-vdW-DF2": 1.98, "HSE06+D3(BJ)": 2.02}, {"member": "Mn", "note": "Its own record lists doubts.", "r²SCAN+rVV10": 1.77, "rev-vdW-DF2": 1.58, "HSE06+D3(BJ)": 1.51}, {"member": "Pt", "note": "Its own record lists doubts.", "r²SCAN+rVV10": 1.77, "PBEsol": 1.72, "rev-vdW-DF2": 1.66, "HSE06+D3(BJ)": 1.82}, {"member": "Re", "note": "Its own record lists doubts.", "r²SCAN+rVV10": 1.38, "PBEsol": 1.28, "rev-vdW-DF2": 1.35, "HSE06+D3(BJ)": 1.48}, {"member": "Ta", "note": "A reacted structure lies 0.6 eV lower in r²SCAN+rVV10. Its own record lists doubts.", "r²SCAN+rVV10": 2.92, "PBEsol": 3.16, "HSE06+D3(BJ)": 2.79}, {"member": "W", "note": "Its own record lists doubts.", "r²SCAN+rVV10": 2.39, "PBEsol": 2.4, "rev-vdW-DF2": 2.38, "HSE06+D3(BJ)": 2.44}, {"member": "Zn", "r²SCAN+rVV10": 0.61, "PBEsol": 0.54, "rev-vdW-DF2": 0.39, "HSE06+D3(BJ)": 0.49}], "agreement": {"margin": 0.05, "all methods": {"on_each_member's_sign": {"agree": 9, "disagree": 0}, "on_each_pair's_order": {"agree": 33, "disagree": 1, "too_close_to_tell": 2}}, "HSE06+D3(BJ) against r²SCAN+rVV10": {"on_each_member's_sign": {"agree": 9, "disagree": 0}, "on_each_pair's_order": {"agree": 33, "disagree": 1, "too_close_to_tell": 2}, "mean_difference": -0.0133, "mean_absolute_difference_as_percent_of_the_mean_size": 7.0, "mean_absolute_difference_in_changes_between_members_as_percent_of_their_mean_size": 19.9}, "rev-vdW-DF2 against r²SCAN+rVV10": {"on_each_member's_sign": {"agree": 8, "disagree": 0}, "on_each_pair's_order": {"agree": 27, "disagree": 0, "too_close_to_tell": 1}, "mean_difference": -0.11, "mean_absolute_difference_as_percent_of_the_mean_size": 6.6, "mean_absolute_difference_in_changes_between_members_as_percent_of_their_mean_size": 11.9}, "PBEsol against r²SCAN+rVV10": {"on_each_member's_sign": {"agree": 7, "disagree": 0}, "on_each_pair's_order": {"agree": 21, "disagree": 0}, "mean_difference": -0.0143, "mean_absolute_difference_as_percent_of_the_mean_size": 5.0, "mean_absolute_difference_in_changes_between_members_as_percent_of_their_mean_size": 11.7}}}]}